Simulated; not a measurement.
{"material": "I4/mmm Ba₄Sb₂O(001) on F-43m GaSb(100)", "family": "junctions of semiconductors and insulators", "design": {"substrate": "GaSb", "film": "Ba4Sb2O", "fit": 1}, "method": "One abrupt interface between two stoichiometric slabs in vacuum, at 0 K, with the film strained to the substrate. Indices are on the axes of each space group's standard setting. Each crystal was relaxed beforehand in r²SCAN+rVV10 in VASP. The learned potential PET-MAD ranked its faces and endings, and with D3 chose the arrangement, and but for magnetic metals and some other magnets set the film's thinning and inner displacements and each slab's far face, which DFT holds as they are. r²SCAN+rVV10 in our DFT code (PAW, 480 eV, dipole correction) relaxed up to 6 Å on each side of the interface, and the same atoms of each slab alone, for up to three pairs of endings. The values are those of the pair with the highest work of separation less the cost of its two cuts, which is the potential's less what the bare slabs gain in DFT. Band edges are those of the unstrained bulk crystals in HSE06, plus any spin–orbit shift from r²SCAN in VASP, lined up by the atoms' potentials in each slab's middle, and followed to the interface along any field there.", "check_against_measurements": {"summary": "The valence offsets were compared with published measurements on 103 pairs, whatever face was measured, and the conduction offsets on 40, many of them derived from measured gaps. They were 0.91 and 0.93 eV off (root mean square). Half of the valence offsets were within 0.38 eV, but 19 missed by over 1 eV, and the worst by 3.9 eV. Sorted afterwards, those with a face that is said to be made neutral by a partly filled plane, or with a warning of a field, did no better than predicting no change, and those with a gap of over 6 eV were about 1.2 eV off. The work and the dipole are unchecked. About a fifth of the library was added after this comparison: most of its magnets, ordered alloys and semimetals, every crystal of over 24 atoms, and those with Pr, Nd or a noble gas.", "properties": {"valence offset": {"bar": "missed, with a mean error in a change of 0.92 eV, against a bar of 0.35 and 1.76 for predicting no change", "least_change_taken_as_resolved": "0.95 eV"}, "conduction offset": {"bar": "missed, with a mean error in a change of 0.70 eV, against a bar of 0.35 and 1.42 for predicting no change", "least_change_taken_as_resolved": "0.95 eV"}}}, "known_limit": "Our DFT code often warns that a k-mesh, which is shifted off Γ, lacks the crystal's symmetry. For 107 bulk crystals with that warning, the HSE06 gaps were within 0.1 eV of VASP's. Its effect on the slabs is untested.", "warnings": ["Nothing tests how far the two crystals would react in time, or whether this interface could be grown. Other faces, endings or oxygen contents can give very different values."], "caution": "Some of these results are doubtful; see the notes after them.", "substrate": {"formula": "GaSb", "space_group": "F-43m", "lattice_lengths_A": [6.11, 6.11, 6.11], "face": "(100)", "cells_in_the_ending": 2, "outer_planes_before_relaxing": "Ga, Sb₂ at 1.5 Å", "on_the_relaxed_bare_face": "each element's outermost atom lies at a depth of 0.0 Å for Ga and 0.1 Å for Sb", "hse06_gap_eV": 0.61, "r2scan_rvv10_gap_without_spin_orbit_coupling_eV": 0.49, "spin_orbit_coupling_included": true, "bare_ionisation_energy_eV": 4.34, "bare_electron_affinity_eV": 3.72}, "film": {"formula": "Ba4Sb2O", "space_group": "I4/mmm", "lattice_lengths_A": [5.251, 5.251, 18.231], "face": "(001)", "cells_in_the_ending": 1, "outer_planes_before_relaxing": "Ba, Sb at 0.6 Å", "on_the_relaxed_bare_face": "each element's outermost atom lies at a depth of 0.0 Å for Ba, 0.5 Å for Sb and 2.6 Å for O", "note": "The lattice lengths are the unstrained crystal's, and the bare levels the strained film's.", "hse06_gap_eV": 0.96, "r2scan_rvv10_gap_without_spin_orbit_coupling_eV": 0.91, "spin_orbit_coupling_included": true, "bare_ionisation_energy_eV": 3.69, "bare_electron_affinity_eV": 2.73}, "fit": "5 cells of Ba₄Sb₂O(001) on 8 of GaSb(100), with [120] along [001], in 149.3 Å² and 233 atoms; the film is strained by +4.1% and +4.1% in the plane and −2.3% along its normal", "values": {"valence_offset_eV": -0.69, "conduction_offset_eV": -0.35, "work_of_separation_J_per_m2": 0.76, "shortest_distance_across_A": 2.65, "interface_dipole_eV": -1.34, "alignment": "staggered (type II), with the lower conduction edge in Ba₄Sb₂O and the higher valence edge in GaSb"}, "standard_errors": {}, "definitions": {"valence_offset_eV": "The film's valence edge less the substrate's.", "conduction_offset_eV": "The film's conduction edge less the substrate's.", "work_of_separation_J_per_m2": "The energy to part the interface into two relaxed slabs, with the film still strained.", "shortest_distance_across_A": "The shortest distance between an atom of the substrate and one of the film.", "interface_dipole_eV": "How far joining raises the film's levels against the substrate's, from where a common vacuum level puts them."}, "search": ["the learned potential PET-MAD, with D3's dispersion, relaxed 32 placings of 2 pairs of endings, and has a work of separation of 0.77 J/m² for this one", "GaSb(100) is made neutral by a partly filled outer plane, and ends, before relaxing and in 2 cells of its face, in Ga, Sb₂ at 1.5 Å", "Ba₄Sb₂O ends, before relaxing and in one cell of its face, in Ba, Sb at 0.6 Å"], "other_endings": ["in the same DFT with GaSb ending in Sb, Ga₂ at 1.5 Å, which ranks 0.27 J/m² behind: valence offset −0.13 eV, conduction offset +0.21 eV, dipole −1.12 eV and work of separation 0.75 J/m², with a bare ionisation energy of 4.68 eV for GaSb and Sb–Sb nearest across (its joined cell's furthest atom, of Sb, moved 2.68 Å; less sure, for a field in a slab, states deep in a bare slab's gap, a rearranged joined cell, a rearranged bare slab and the start of a reaction or of mixing)"], "bonding": "shortest distance across 2.65 Å (Sb–Ga, the film's atom first); contacts within 1.17 times their covalent radii and 0.7 Å of both atoms' shortest: Sb–Ga 2.7 per nm² at 2.65–2.72 Å, Ba–Sb 7.4 per nm² at 3.28–3.86 Å, Ba–Ga 0.7 per nm² at 3.86 Å", "structure": {"cell_A": [[8.64, 8.64, 0.0], [-8.64, 8.64, 0.0], [0.0, 0.0, 61.44]], "symbols": "Ga Sb Sb Ga Ga Sb Sb Ga Ga Sb Sb Ga Ga Sb Sb Ga Ga Sb Sb Ga Ga Sb Sb Ga Ga Sb Sb Ga Ga Sb Sb Ga Ga Sb Sb Ga Ga Sb Sb Ga Ga Sb Sb Ga Ga Sb Sb Ga Ga Sb Sb Ga Ga Sb Sb Ga Ga Sb Sb Ga Ga Sb Sb Ga Ga Sb Sb Ga Ga Sb Sb Ga Ga Sb Sb Ga Ga Sb Sb Ga Ga Sb Sb Ga Ga Sb Sb Ga Ga Sb Sb Ga Ga Sb Sb Ga Ga Sb Sb Ga Ga Sb Sb Ga Ga Sb Sb Ga Ga Sb Sb Ga Ga Sb Sb Ga Ga Sb Sb Ga Ga Sb Sb Ga Ga Sb Sb Ga Ba Sb Ba Ba O Sb Ba Ba Sb Ba Ba O Sb Ba Ba Sb Ba Ba O Sb Ba Ba Sb Ba Ba O Sb Ba Ba Sb Ba Ba O Sb Ba Ba Sb Ba Ba O Sb Ba Ba Sb Ba Ba O Sb Ba Ba Sb Ba Ba O Sb Ba Ba Sb Ba Ba O Sb Ba Ba Sb Ba Ba O Sb Ba Ba Sb Ba Ba O Sb Ba Ba Sb Ba Ba O Sb Ba Ba Sb Ba Ba O Sb Ba Ba Sb Ba Ba O Sb Ba Ba Sb Ba Ba O Sb Ba", "substrate_atoms": 128, "positions_from_the_learned_potential_A": [[-4.31, 4.32, 6.52], [1.84, 4.32, 6.64], [-1.82, 4.32, 6.63], [-2.16, 6.48, 8.24], [6.48, 10.8, 8.24], [0.0, 2.15, 9.81], [-0.0, 6.49, 9.81], [-0.0, 0.0, 11.33], [-0.0, 4.32, 11.33], [2.16, 4.32, 12.86], [-2.16, 4.32, 12.86], [2.16, 2.16, 14.39], [2.16, 6.48, 14.39], [-0.0, 2.16, 15.91], [-0.0, 6.48, 15.91], [-4.32, 4.32, 17.44], [0.0, 4.32, 17.44], [2.16, 4.32, 18.97], [-2.16, 4.32, 18.97], [2.16, 2.16, 20.5], [-2.16, 2.16, 20.5], [0.0, 2.16, 22.02], [-0.0, 6.48, 22.02], [-4.32, 4.32, 23.55], [0.0, 4.32, 23.55], [2.19, 4.35, 25.1], [-2.16, 4.28, 25.04], [-2.22, 6.5, 26.43], [6.41, 10.81, 26.68], [-0.14, 2.25, 28.35], [0.02, 6.9, 27.74], [-0.3, 4.83, 29.21], [-8.63, 8.64, 6.52], [-2.48, 8.64, 6.64], [-6.14, 8.64, 6.63], [2.16, 2.16, 8.24], [2.16, 15.12, 8.24], [-4.32, 6.47, 9.81], [-4.32, 10.81, 9.81], [-4.32, 4.32, 11.33], [-4.32, 8.64, 11.33], [-2.16, 8.64, 12.86], [-6.48, 8.64, 12.86], [-2.16, 6.48, 14.39], [-2.16, 10.8, 14.39], [-4.32, 6.48, 15.91], [-4.32, 10.8, 15.91], [0.0, 0.0, 17.44], [-4.32, 8.64, 17.44], [-2.16, 8.64, 18.97], [-6.48, 8.64, 18.97], [-2.16, 6.48, 20.5], [-6.48, 6.48, 20.5], [-4.32, 6.48, 22.02], [-4.32, 10.8, 22.02], [0.0, 0.0, 23.55], [-4.32, 8.64, 23.55], [-2.2, 8.68, 25.01], [-6.5, 8.67, 25.11], [2.0, 2.22, 26.68], [-6.4, 6.44, 26.57], [-4.23, 6.16, 28.09], [-4.48, 10.89, 28.27], [-4.88, 8.4, 29.21], [0.01, 8.64, 6.52], [6.16, 8.64, 6.64], [2.5, 8.64, 6.63], [2.16, 10.8, 8.24], [2.16, 6.48, 8.24], [4.32, 6.47, 9.81], [4.32, 10.81, 9.81], [4.32, 4.32, 11.33], [4.32, 8.64, 11.33], [6.48, 8.64, 12.86], [2.16, 8.64, 12.86], [6.48, 6.48, 14.39], [6.48, 10.8, 14.39], [4.32, 6.48, 15.91], [4.32, 10.8, 15.91], [0.0, 8.64, 17.44], [4.32, 8.64, 17.44], [6.48, 8.64, 18.97], [2.16, 8.64, 18.97], [6.48, 6.48, 20.5], [2.16, 6.48, 20.5], [4.32, 6.48, 22.02], [4.32, 10.8, 22.02], [0.0, 8.64, 23.55], [4.32, 8.64, 23.55], [6.49, 8.62, 25.15], [2.2, 8.62, 25.03], [2.17, 10.74, 26.58], [2.41, 6.51, 26.63], [4.5, 6.34, 28.49], [4.23, 11.02, 28.26], [5.26, 8.83, 29.35], [-4.31, 12.96, 6.52], [1.84, 12.96, 6.64], [-1.82, 12.96, 6.63], [6.48, 6.48, 8.24], [-2.16, 10.8, 8.24], [0.0, 10.79, 9.81], [-0.0, 15.13, 9.81], [0.0, 8.64, 11.33], [0.0, 12.96, 11.33], [2.16, 12.96, 12.86], [-2.16, 12.96, 12.86], [2.16, 10.8, 14.39], [2.16, 15.12, 14.39], [-0.0, 10.8, 15.91], [-0.0, 15.12, 15.91], [4.32, 4.32, 17.44], [-0.0, 12.96, 17.44], [2.16, 12.96, 18.97], [-2.16, 12.96, 18.97], [2.16, 10.8, 20.5], [-2.16, 10.8, 20.5], [0.0, 10.8, 22.02], [-0.0, 15.12, 22.02], [4.32, 4.32, 23.55], [-0.0, 12.96, 23.55], [2.15, 12.92, 25.06], [-2.17, 12.98, 25.11], [-2.06, 15.08, 26.76], [-2.33, 10.78, 26.6], [-0.1, 10.42, 28.01], [0.21, 15.15, 28.27], [0.49, 12.63, 29.21], [-3.97, 4.5, 54.92], [-5.7, 7.95, 54.39], [-8.3, 8.82, 52.06], [-4.84, 10.55, 52.06], [1.21, 2.77, 52.34], [-5.7, 7.95, 49.52], [1.21, 2.77, 48.94], [-5.71, 7.95, 46.04], [-3.97, 4.49, 45.46], [-4.84, 10.54, 43.03], [-8.3, 8.81, 43.03], [-5.71, 7.95, 43.03], [1.21, 2.76, 40.61], [-5.71, 7.95, 40.03], [-3.98, 4.5, 37.13], [-5.7, 7.95, 36.55], [-8.29, 8.84, 34.13], [-4.75, 10.54, 34.29], [1.24, 2.73, 34.22], [-5.53, 8.06, 31.73], [1.82, 2.71, 31.1], [1.21, 2.77, 54.92], [-0.52, 6.22, 54.39], [-3.11, 7.09, 52.06], [0.34, 8.82, 52.06], [-2.25, 9.68, 52.34], [-0.52, 6.22, 49.52], [-2.25, 9.68, 48.94], [-0.52, 6.22, 46.04], [1.21, 2.77, 45.46], [0.34, 8.81, 43.03], [-3.11, 7.09, 43.03], [-0.52, 6.22, 43.03], [-2.25, 9.67, 40.61], [-0.52, 6.22, 40.03], [1.21, 2.77, 37.13], [-0.52, 6.22, 36.55], [-3.03, 7.08, 34.1], [0.35, 8.8, 34.16], [-2.16, 9.64, 34.42], [-0.48, 5.9, 31.65], [-2.22, 10.19, 30.82], [2.94, 7.95, 54.92], [1.21, 11.41, 54.39], [-1.39, 12.27, 52.06], [2.07, 14.0, 52.06], [-0.52, 14.87, 52.34], [1.21, 11.4, 49.52], [-0.52, 14.87, 48.94], [1.21, 11.41, 46.04], [2.94, 7.95, 45.46], [2.07, 14.0, 43.03], [-1.39, 12.27, 43.03], [1.21, 11.41, 43.03], [-0.52, 14.86, 40.61], [1.21, 11.41, 40.03], [2.94, 7.95, 37.13], [1.21, 11.41, 36.55], [-1.38, 12.29, 34.27], [2.09, 14.07, 34.15], [-0.53, 14.93, 34.12], [1.12, 11.72, 31.66], [-1.01, 14.96, 31.4], [-0.52, 14.86, 54.92], [6.39, 9.68, 54.39], [3.8, 10.54, 52.06], [-1.39, 3.63, 52.06], [-3.97, 4.5, 52.34], [6.39, 9.67, 49.52], [-3.98, 4.5, 48.94], [6.39, 9.68, 46.04], [-0.52, 14.86, 45.46], [-1.38, 3.63, 43.03], [3.8, 10.54, 43.03], [6.39, 9.68, 43.03], [-3.98, 4.49, 40.61], [6.39, 9.68, 40.03], [-0.52, 14.86, 37.13], [6.39, 9.68, 36.55], [3.73, 10.52, 34.11], [-1.36, 3.55, 34.13], [-3.99, 4.48, 34.02], [6.24, 9.57, 31.69], [-3.99, 4.43, 31.1], [-2.25, 9.68, 54.92], [-3.97, 13.13, 54.39], [2.07, 5.36, 52.06], [5.53, 7.09, 52.06], [2.94, 7.95, 52.34], [-3.98, 13.13, 49.52], [2.93, 7.95, 48.94], [-3.98, 13.14, 46.04], [-2.25, 9.68, 45.46], [5.53, 7.09, 43.03], [2.07, 5.36, 43.03], [-3.98, 13.13, 43.03], [2.94, 7.95, 40.61], [-3.98, 13.14, 40.03], [-2.25, 9.68, 37.13], [-3.97, 13.14, 36.55], [2.11, 5.36, 34.12], [5.36, 7.09, 34.22], [2.85, 7.99, 34.53], [-3.87, 13.04, 31.96], [1.92, 8.36, 30.03]], "relaxed_positions_A": [[-4.31, 4.32, 6.52], [1.84, 4.32, 6.64], [-1.82, 4.32, 6.63], [-2.16, 6.48, 8.24], [6.48, 10.8, 8.24], [0.0, 2.15, 9.81], [-0.0, 6.49, 9.81], [0.0, 0.0, 11.33], [0.0, 4.32, 11.33], [2.16, 4.32, 12.86], [-2.16, 4.32, 12.86], [2.16, 2.16, 14.39], [2.16, 6.48, 14.39], [0.0, 2.16, 15.91], [0.0, 6.48, 15.91], [-4.32, 4.32, 17.44], [0.0, 4.32, 17.44], [2.16, 4.32, 18.97], [-2.16, 4.32, 18.97], [2.16, 2.16, 20.5], [-2.16, 2.16, 20.5], [0.0, 2.16, 22.02], [0.0, 6.48, 22.02], [-4.32, 4.32, 23.55], [0.0, 4.32, 23.55], [2.19, 4.34, 25.09], [-2.16, 4.28, 25.04], [-2.21, 6.5, 26.41], [6.4, 10.82, 26.66], [-0.15, 2.19, 28.34], [0.02, 6.85, 27.77], [-0.31, 4.78, 29.23], [-8.63, 8.64, 6.52], [-2.48, 8.64, 6.64], [-6.14, 8.64, 6.63], [2.16, 2.16, 8.24], [2.16, 15.12, 8.24], [-4.32, 6.47, 9.81], [-4.32, 10.81, 9.81], [-4.32, 4.32, 11.33], [-4.32, 8.64, 11.33], [-2.16, 8.64, 12.86], [-6.48, 8.64, 12.86], [-2.16, 6.48, 14.39], [-2.16, 10.8, 14.39], [-4.32, 6.48, 15.91], [-4.32, 10.8, 15.91], [0.0, 0.0, 17.44], [-4.32, 8.64, 17.44], [-2.16, 8.64, 18.97], [-6.48, 8.64, 18.97], [-2.16, 6.48, 20.5], [-6.48, 6.48, 20.5], [-4.32, 6.48, 22.02], [-4.32, 10.8, 22.02], [0.0, 0.0, 23.55], [-4.32, 8.64, 23.55], [-2.19, 8.69, 25.01], [-6.49, 8.67, 25.11], [1.96, 2.22, 26.66], [-6.39, 6.44, 26.57], [-4.21, 6.21, 28.09], [-4.49, 10.91, 28.24], [-4.92, 8.43, 29.2], [0.01, 8.64, 6.52], [6.16, 8.64, 6.64], [2.5, 8.64, 6.63], [2.16, 10.8, 8.24], [2.16, 6.48, 8.24], [4.32, 6.47, 9.81], [4.32, 10.81, 9.81], [4.32, 4.32, 11.33], [4.32, 8.64, 11.33], [6.48, 8.64, 12.86], [2.16, 8.64, 12.86], [6.48, 6.48, 14.39], [6.48, 10.8, 14.39], [4.32, 6.48, 15.91], [4.32, 10.8, 15.91], [0.0, 8.64, 17.44], [4.32, 8.64, 17.44], [6.48, 8.64, 18.97], [2.16, 8.64, 18.97], [6.48, 6.48, 20.5], [2.16, 6.48, 20.5], [4.32, 6.48, 22.02], [4.32, 10.8, 22.02], [0.0, 8.64, 23.55], [4.32, 8.64, 23.55], [6.49, 8.62, 25.14], [2.19, 8.61, 25.03], [2.18, 10.74, 26.56], [2.41, 6.51, 26.62], [4.5, 6.31, 28.44], [4.23, 10.97, 28.25], [5.24, 8.78, 29.37], [-4.31, 12.96, 6.52], [1.84, 12.96, 6.64], [-1.82, 12.96, 6.63], [6.48, 6.48, 8.24], [-2.16, 10.8, 8.24], [0.0, 10.79, 9.81], [-0.0, 15.13, 9.81], [0.0, 8.64, 11.33], [0.0, 12.96, 11.33], [2.16, 12.96, 12.86], [-2.16, 12.96, 12.86], [2.16, 10.8, 14.39], [2.16, 15.12, 14.39], [0.0, 10.8, 15.91], [0.0, 15.12, 15.91], [4.32, 4.32, 17.44], [0.0, 12.96, 17.44], [2.16, 12.96, 18.97], [-2.16, 12.96, 18.97], [2.16, 10.8, 20.5], [-2.16, 10.8, 20.5], [0.0, 10.8, 22.02], [0.0, 15.12, 22.02], [4.32, 4.32, 23.55], [0.0, 12.96, 23.55], [2.16, 12.93, 25.06], [-2.17, 12.98, 25.11], [-2.04, 15.09, 26.74], [-2.33, 10.79, 26.59], [-0.1, 10.5, 28.02], [0.2, 15.23, 28.25], [0.51, 12.71, 29.2], [-3.97, 4.49, 54.93], [-5.69, 7.94, 54.39], [-8.29, 8.81, 52.06], [-4.83, 10.54, 52.06], [1.22, 2.76, 52.34], [-5.7, 7.94, 49.52], [1.21, 2.76, 48.94], [-5.7, 7.95, 46.04], [-3.97, 4.49, 45.46], [-4.83, 10.54, 43.03], [-8.29, 8.81, 43.04], [-5.7, 7.94, 43.03], [1.22, 2.76, 40.61], [-5.7, 7.95, 40.03], [-3.97, 4.49, 37.13], [-5.69, 7.94, 36.55], [-8.28, 8.86, 34.16], [-4.75, 10.54, 34.3], [1.25, 2.75, 34.37], [-5.6, 8.05, 31.73], [1.91, 2.71, 30.97], [1.22, 2.76, 54.93], [-0.51, 6.22, 54.39], [-3.11, 7.08, 52.06], [0.35, 8.81, 52.06], [-2.24, 9.67, 52.34], [-0.51, 6.21, 49.52], [-2.24, 9.67, 48.94], [-0.51, 6.22, 46.04], [1.22, 2.76, 45.46], [0.35, 8.81, 43.03], [-3.11, 7.08, 43.04], [-0.51, 6.22, 43.03], [-2.24, 9.67, 40.61], [-0.51, 6.22, 40.03], [1.21, 2.76, 37.13], [-0.51, 6.22, 36.55], [-3.04, 7.07, 34.11], [0.36, 8.78, 34.16], [-2.16, 9.62, 34.45], [-0.5, 5.9, 31.66], [-2.21, 10.16, 30.77], [2.95, 7.95, 54.93], [1.22, 11.4, 54.39], [-1.38, 12.27, 52.06], [2.08, 14.0, 52.06], [-0.51, 14.86, 52.34], [1.22, 11.4, 49.52], [-0.51, 14.86, 48.94], [1.21, 11.4, 46.04], [2.95, 7.94, 45.46], [2.08, 13.99, 43.03], [-1.38, 12.26, 43.04], [1.21, 11.4, 43.03], [-0.51, 14.85, 40.61], [1.21, 11.4, 40.03], [2.94, 7.95, 37.13], [1.22, 11.4, 36.55], [-1.36, 12.28, 34.28], [2.1, 14.06, 34.18], [-0.51, 14.93, 34.17], [1.15, 11.72, 31.66], [-0.94, 14.99, 31.42], [-0.51, 14.86, 54.93], [6.4, 9.67, 54.39], [3.81, 10.54, 52.06], [-1.38, 3.63, 52.06], [-3.97, 4.49, 52.34], [6.4, 9.67, 49.52], [-3.97, 4.49, 48.94], [6.4, 9.67, 46.04], [-0.51, 14.86, 45.46], [-1.38, 3.62, 43.03], [3.81, 10.54, 43.04], [6.4, 9.67, 43.03], [-3.97, 4.48, 40.61], [6.4, 9.67, 40.03], [-0.51, 14.86, 37.13], [6.4, 9.67, 36.55], [3.74, 10.53, 34.14], [-1.37, 3.56, 34.15], [-3.98, 4.48, 34.22], [6.24, 9.6, 31.69], [-4.02, 4.41, 31.02], [-2.24, 9.67, 54.93], [-3.97, 13.13, 54.39], [2.08, 5.35, 52.06], [5.53, 7.08, 52.06], [2.95, 7.95, 52.34], [-3.97, 13.12, 49.52], [2.94, 7.95, 48.94], [-3.97, 13.13, 46.04], [-2.24, 9.67, 45.46], [5.54, 7.08, 43.03], [2.08, 5.35, 43.04], [-3.97, 13.13, 43.03], [2.94, 7.94, 40.61], [-3.97, 13.13, 40.03], [-2.24, 9.67, 37.13], [-3.97, 13.13, 36.55], [2.11, 5.33, 34.12], [5.36, 7.09, 34.21], [2.87, 7.99, 34.56], [-3.83, 13.02, 31.99], [1.91, 8.4, 29.95]], "largest_force_eV_per_A": 0.037}, "notes_on_the_results": {"warnings": ["GaSb's bare levels, and so the dipole, are those of its partly filled plane, and may be far from a real surface's. So may the line-up, where the crystals hardly bond.", "In the slab of Ba₄Sb₂O, the elements' potentials have shifted from the bulk's by amounts that differ by 0.26 eV, and their mean places its edges.", "The joined cell has rearranged, moving an atom of Ba in Ba₄Sb₂O by 1.6 Å, and another search could end elsewhere.", "The crystals have begun to react or mix, and the values include that. These atoms have lost at least half of their shortest bonds to their own crystal, and are bonded to the other: 1 Ba of Ba₄Sb₂O (from O to Sb).", "Alone, the slab of GaSb has rearranged, moving an atom of Ga by 1.3 Å. Its bare levels are that slab's, and the work is measured against it."]}, "run_times": ["structure search with the learned potential PET-MAD and D3 (233 atoms): 376 s on 16 vCPUs (Intel Xeon).", "r²SCAN+rVV10 potentials and edges of a bulk crystal in our DFT code, 2 runs (2 to 7 atoms): 4 to 7 s each on 16 vCPUs (AMD EPYC).", "HSE06 band edges of a bulk crystal in our DFT code, 2 runs (2 to 7 atoms): 7 to 8 s each on 16 vCPUs (AMD EPYC).", "r²SCAN+rVV10 relaxation of a slab in our DFT code, 4 runs (105 to 233 atoms): 228 to 1,991 s each on 16 vCPUs (AMD EPYC).", "r²SCAN+rVV10 single point of a slab in our DFT code, 4 runs (105 to 233 atoms): 114 to 549 s each on 16 vCPUs (AMD EPYC).", "r²SCAN+rVV10 relaxation of a slab in our DFT code (233 atoms): 798 s on 60 vCPUs (Intel Xeon).", "r²SCAN+rVV10 single point of a slab in our DFT code (233 atoms): 361 s on 60 vCPUs (AMD EPYC).", "r²SCAN+rVV10 relaxation of a slab in our DFT code, with no result as it stopped with an error, 2 runs: 789 to 1,707 s each on 16 vCPUs (AMD EPYC).", "r²SCAN+rVV10 single point of a slab in our DFT code, with no result as it stopped with an error, 2 runs: 610 to 793 s each on 16 vCPUs (AMD EPYC)."]}